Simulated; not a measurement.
{"formula": "Zr2Ni5Ir", "space_group": "Pbam", "property": "plasma frequency and Fermi velocity", "method": {"name": "r²SCAN", "program": "The DFT code and BoltzTraP2 26.3.1", "known_error": "In our tests on 28 metals, its plasma frequencies missed the measured ones by 13% in the median and were mostly too high, most of all in the magnets Fe and FeSn, at 1.7 and 2.6 times the measured."}, "notes": ["BoltzTraP2 interpolated the bands from 2862 irreducible k-points. The sums over the Fermi surface are at 300 K, without spin–orbit coupling. The plasma frequency is Drude's, unscreened. All electrons are taken to have one mean free path λ, which isn't calculated. Correlations that make electrons heavier are left out."], "structure": {"cell": {"a": 5.326, "b": 10.64, "c": 3.764}, "sites": [["Zr", "4g", 0.2541, 0.3733, 0], ["Ni", "2b", 0, 0, 0.5], ["Ni", "4g", 0.2481, 0.1267, 0], ["Ni", "4h", 0, 0.7511, 0.5], ["Ir", "2d", 0, 0.5, 0.5]], "relaxed_in": "r²SCAN", "starting_structure": "a guess, made by putting other elements into a known structure and scaling its cell"}, "values": {"plasma_frequency_eV": 3.16, "rms_fermi_velocity_1e5_m_per_s": 3.04, "resistivity_times_mean_free_path_1e-16_ohm_m2": 18.5, "lowest_plasma_frequency_eV": 2.82, "highest_plasma_frequency_eV": 3.44, "resistivity_times_mean_free_path_along_best_axis_1e-16_ohm_m2": 15.9, "resistivity_times_mean_free_path_along_worst_axis_1e-16_ohm_m2": 23.1}, "ground_state": {"method": "r²SCAN", "program": "dft", "energy_above_hull_meV_per_atom": 13, "magnetic_order": "none"}, "notes_on_the_results": {"notes": ["The plasma frequency is 3.44 eV along a, 3.20 along c and 2.82 along b, with a root mean square of 3.16. On their own k-mesh, these sums have 0.55 states per eV and atom at the Fermi level.", "The resistivity times λ is 15.9 × 10⁻¹⁶ Ω m² along a, 18.0 along c and 23.1 along b, with a harmonic mean of 18.5."]}, "run_times": {"this_property": ["r²SCAN single point with band energies, 14 runs (16 atoms, 216 k-points): from 14 s (bands at 70 k-points) to 78 s (bands at 570 k-points) on 16 vCPUs, summing to 10 min.", "BoltzTraP2, band interpolation and Boltzmann transport, 5 runs (16 atoms, 9 bands): from 6 s (70 irreducible k-points) to 51 s (2,862 irreducible k-points) on 4 vCPUs (AMD EPYC), summing to 80 s.", "Together these used 2.9 vCPU-hours."]}}